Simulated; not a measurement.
{"film": "amorphous In–Mg oxide (In:Mg = 5:1)", "defect": "an oxygen vacancy", "series": "Oxygen vacancies in amorphous In–Mg oxide (In:Mg = 5:1), from site to site", "method": "Plane-wave PAW DFT in our DFT code, at the one k-point (¼, ¼, ¼) and at the film's own fixed lattice. r²SCAN found the structures, with the middle of a smooth cutoff at 330 eV in the searches and then at 540 eV. HSE06, DD-PBE0 and HISS are single points at those structures, at 510 eV. DD-PBE0 has 1/ε∞ = 0.254 of exact exchange, by the film's calculated ε∞, and HISS is a double range-separated hybrid. An even number of electrons was relaxed without spin, and then tested for a lower magnetic state in r²SCAN, but in the hybrids only at saddles with a narrow gap. \"HSE06, relaxed\" is no single point, but has each structure converged again in HSE06. At each charge DFT relaxed starting structures about the site, and for a full shell that stayed there a learned potential proposed more. The lowest form at the site was taken, which needn't be the lowest in the cell. Where hops were searched, it then settled, step by step, into any lower minimum that it reaches with its electrons kept, either over less than 0.2 eV or, if that minimum is no hop away, by a way no higher than its lowest hop. Values are for the settled form unless they say otherwise. A vacancy lies at that O site of the perfect film which is left over when all O are matched to those by the least movement, so it can move while trapped electrons stay on some of the same metals. An ionised one often settles at another site, and its main level then includes that move. Annealing, which wasn't done, would let an ionised one find lower sites and the glass close up further about it, and so raise its levels. Where no other start held two electrons, some moved metals or an O by 1 to 3 Å to make room for them, and how fast such a form arises is unknown. A hop moves an O or H by over 1.5 Å to another site, or changes what an H is bonded to. It keeps any trapped electrons at every minimum and saddle on its way, and in r²SCAN has a barrier back of at least 0.15 eV. Its barrier is r²SCAN's highest saddle over the start, with no zero-point energy or correction for images. Where it has several, those within 0.1 eV of that one were tested too, and some lower ones, as where its prefactor is large. Its rate adds the waiting time over any of them that lengthens the wait by a quarter or more in some method. An untested one may still be the slowest. A rate is along that one way, and counts no time in any minimum but the start. A hop's end may fall further. A single hop may be undone, so these aren't the activation energies of diffusion. Climbing-image nudged elastic bands (NEBs) ran towards the likeliest neighbouring minima. A saddle was sought at each hump, and any that converged was relaxed down both sides, until saddles, or NEBs with no hump, joined the two ends, or a few rounds had run. The lowest hops found are given, with each sort of end in turn. Rates are from harmonic transition-state theory with quantum modes and no thermal expansion, times Skodje and Truhlar's tunnelling factor for a parabolic barrier. A prefactor is one saddle's rate divided by exp(−barrier/kT), so it includes the zero-point energy, which the barrier leaves out. Every method's rate has r²SCAN's prefactor, in which any other mode within 15 cm⁻¹ of zero counts as 15. The modes are the whole cell's, at the lower cutoff. Structures and charges are r²SCAN's. A metal counts as bonded to O and to H within 2.65 and 2.45 Å for In and 2.65 and 2.45 Å for Mg. A bond to O is broken or made if it passes that by 0.15 Å on both sides. Coordinates are in Å from the O, the vacant site, the H or the middle of two H.", "film's_making": "The film is modelled by 6 cubic and periodic cells of 145 atoms, with no surface and no hydrogen of their own. They're fully oxidised (In at +3, Mg at +2), so no cation dopes them, and they have no carriers. A learned potential cooled each from a melt, at 30 K/ps from 1,900 to 700 K, at no pressure. Its cations began mixed at random, and cells so small can't show whether they would separate. 2 more of this film's cells were dropped for beginning to crystallise. r²SCAN relaxed the cells to zero pressure, though a cube keeps a shear stress, mostly of 1 to 2 GPa, and aged them: it put a vacancy (neutral, and +2) or a proton at each O, or a hydride beside each metal atom, relaxed, undid that and relaxed again, and kept forms that were over 0.04 eV lower with no O–O or metal–metal bond. A wider search can still find lower ones. A sputtered or ALD film isn't made so, and its structure may differ.", "known_errors": "A random sample of defects was repeated, across some tens of amorphous oxides of In or Sn with various other cations. At the same structures, 55 r²SCAN barriers differed in VASP by 0.04 eV (root mean square; 5% of their mean). Against the RPA at the same structures, 227 barriers differed by 14% of their mean in r²SCAN, 8% in HSE06, 7% in DD-PBE0 and 18% in HISS (root mean squares). On average r²SCAN's were 7% lower, and HISS's 7% higher. The following tests are of the same methods in amorphous In–Ga–Zn oxides, and not in this film. At 34 sites r²SCAN's search was repeated with twice the effort and another seed. Of their 50 lowest barriers, 37 stayed within 0.05 eV. The rest moved by a median of 24%, and three several-fold, mostly as the defect began in another form. At the full cutoff and with opposite finite differences, 12 hops' r²SCAN prefactors moved by 0.08 of a decade (root mean square; 20%), but the harmonic approximation itself wasn't tested. Converged again in cells eight times as large, in r²SCAN at the lower cutoff, 61 barriers moved by 0.10 eV (root mean square; 12% of their mean), and most where the defect rearranges the film widely. Nine more had saddles whose filled level lay over r²SCAN's conduction edge or within 0.3 eV of it, and at least four of those ionised. Even with their electrons kept at the defect, the nine fell by 25% on average (17% in HSE06 at those structures), and two by over 75%. ", "lab_check": "Nothing that this method gives for defects in this film has been checked against measurements. Against six measured amorphous oxides with Sn or Mg, HSE06's gaps were on average 31% too narrow, and HISS's and DD-PBE0's 12 and 15% off (root mean squares). What follows is of the same method in oxides of In, Ga and Zn alone. We found no measured barrier or rate that is known to be this defect's, so these values are unchecked. Models of films' anneals and transistors' drift that were built on like calculations have missed their tests against measurements.", "cell": {"atoms": "In50 Mg10 O85", "side_Å": 12.32, "film's_density_g/cm³": 6.47}, "site": "cell 3, site 144 (In2Mg), an O that was chosen at random, apart from its cell's others", "charges": [{"charge": "+2", "start": {"vacant_O_site_in_the_perfect_film": {"its_metals_(and_how_many_O_each_has)": "Mg at 1.96 Å (5 O), In at 2.10 Å (6 O), In at 2.13 Å (6 O)", "Bader_charge_e": -1.39, "electron's_potential_energy_over_the_mean_at_O_eV": 0.85}}, "search": "12 relaxations at neighbouring places, 15 NEBs and 14 saddles", "hops": [{"hop": "the vacancy moves", "saddles_on_the_way": 2, "film's_change": {"furthest_move": "O by 1.78 Å", "move_over_0.5_Å": "3 O", "bonds_broken": "3 In–O and 1 Mg–O", "bonds_made": "2 In–O and 1 Mg–O"}, "saddle": {"its_unstable_mode_moves_most": "O", "moving_O's_metals": "In at 2.01 Å (5 O), In at 2.08 Å (5 O), In at 2.14 Å (5 O)", "atoms_within_3.5_Å_of_the_moving_O_xyz": "O 0.00 0.00 0.00; In 0.45 -1.26 -1.50; In 0.60 0.31 1.97; In -2.07 0.49 0.28; O -1.36 0.91 2.18; O 0.90 2.29 1.31; O -1.97 1.01 -1.74; Mg 0.11 2.81 -0.48; O 0.58 -2.02 2.25; O 2.56 -1.20 -1.22; O -1.31 -2.16 -2.21; In -0.16 -3.31 0.86; O -3.24 -1.19 0.34", "imaginary_wavenumber_cm⁻¹": 76}, "end": {"metals_about_the_emptied_site": "In4"}, "end_over_the_start_eV": {"r²SCAN": 0.93, "HSE06": 0.87, "DD-PBE0": 0.87, "HISS": 0.84}, "barrier_eV": {"r²SCAN": 1.25, "HSE06": 1.04, "DD-PBE0": 1.04, "HISS": 0.85}, "barrier's_range_across_methods": {"eV": 0.39, "percent_of_their_mean": 38}, "zero-point_change_eV": 0.05, "rates": {"100 °C": {"prefactor_THz": 1.0, "log10_of_the_rate_per_second": {"r²SCAN": -4.8, "HSE06": -2.1, "DD-PBE0": -2.1, "HISS": 0.5}, "range_in_decades": 5.3}, "250 °C": {"prefactor_THz": 1.4, "log10_of_the_rate_per_second": {"r²SCAN": 0.1, "HSE06": 2.1, "DD-PBE0": 2.1, "HISS": 3.9}, "range_in_decades": 3.8}, "400 °C": {"prefactor_THz": 1.6, "log10_of_the_rate_per_second": {"r²SCAN": 2.9, "HSE06": 4.4, "DD-PBE0": 4.4, "HISS": 5.8}, "range_in_decades": 3.0}}, "notes": ["In HISS there is little or no barrier back, so the end wouldn't last."]}, {"hop": "the vacancy moves", "saddles_on_the_way": 2, "film's_change": {"furthest_move": "O by 1.96 Å", "move_over_0.5_Å": "10 O and 4 In", "bonds_broken": "6 In–O and 1 Mg–O", "bonds_made": "12 In–O and 3 Mg–O"}, "saddle": {"its_unstable_mode_moves_most": "O", "moving_O's_metals": "Mg at 1.93 Å (5 O), In at 2.05 Å (5 O), In at 2.45 Å (5 O)", "atoms_within_3.5_Å_of_the_moving_O_xyz": "O 0.00 0.00 0.00; Mg -1.57 0.62 -0.93; In -0.31 -1.62 1.21; In 1.46 0.73 -1.83; O -0.12 2.08 -1.85; O 2.81 -0.24 -0.63; O -2.32 -1.17 1.74; O 1.81 -2.43 0.86; In 1.04 2.11 2.14; O -2.41 -1.45 -1.59; O -2.99 1.52 0.25; O -0.89 1.98 2.63; In -2.48 0.85 2.26", "imaginary_wavenumber_cm⁻¹": 71}, "end": {"metals_about_the_emptied_site": "In3Mg"}, "end_over_the_start_eV": {"r²SCAN": 1.09, "HSE06": 1.29, "DD-PBE0": 1.29, "HISS": 1.43}, "barrier_eV": {"r²SCAN": 1.42, "HSE06": 1.49, "DD-PBE0": 1.49, "HISS": 1.57}, "barrier's_range_across_methods": {"eV": 0.15, "percent_of_their_mean": 10}, "zero-point_change_eV": -0.08, "rates": {"100 °C": {"prefactor_THz": 200.0, "log10_of_the_rate_per_second": {"r²SCAN": -4.9, "HSE06": -5.9, "DD-PBE0": -5.9, "HISS": -6.9}, "range_in_decades": 2.0}, "250 °C": {"prefactor_THz": 160.0, "log10_of_the_rate_per_second": {"r²SCAN": 0.5, "HSE06": -0.2, "DD-PBE0": -0.2, "HISS": -0.9}, "range_in_decades": 1.4}, "400 °C": {"prefactor_THz": 150.0, "log10_of_the_rate_per_second": {"r²SCAN": 3.5, "HSE06": 3.0, "DD-PBE0": 3.0, "HISS": 2.4}, "range_in_decades": 1.1}}}, {"hop": "the vacancy moves", "saddles_on_the_way": 2, "film's_change": {"furthest_move": "O by 2.63 Å", "move_over_0.5_Å": "12 O and 4 In", "bonds_broken": "9 In–O", "bonds_made": "11 In–O and 2 Mg–O"}, "saddle": {"its_unstable_mode_moves_most": "O", "moving_O's_metals": "In at 2.06 Å (5 O), Mg at 2.08 Å (5 O), In at 2.37 Å (6 O)", "atoms_within_3.5_Å_of_the_moving_O_xyz": "O 0.00 0.00 0.00; In 0.54 -0.44 -1.94; Mg 1.40 0.89 1.25; In -2.31 -0.50 -0.16; O -1.72 -0.10 -2.24; In -0.69 2.74 0.16; O -2.40 1.57 0.36; O 2.56 -0.68 1.17; O -0.15 1.96 2.22; In 1.80 -2.51 0.46; O -2.40 -0.56 2.06; O 2.43 2.27 0.07; O 2.08 -2.15 -1.61", "imaginary_wavenumber_cm⁻¹": 78}, "end": {"metals_about_the_emptied_site": "In3Mg"}, "end_over_the_start_eV": {"r²SCAN": 1.33, "HSE06": 1.54, "DD-PBE0": 1.54, "HISS": 1.77}, "barrier_eV": {"r²SCAN": 1.58, "HSE06": 1.82, "DD-PBE0": 1.83, "HISS": 2.11}, "barrier's_range_across_methods": {"eV": 0.53, "percent_of_their_mean": 29}, "zero-point_change_eV": -0.13, "rates": {"100 °C": {"prefactor_THz": 3000.0, "log10_of_the_rate_per_second": {"r²SCAN": -5.9, "HSE06": -9.1, "DD-PBE0": -9.2, "HISS": -13.0}, "range_in_decades": 7.2}, "250 °C": {"prefactor_THz": 1900.0, "log10_of_the_rate_per_second": {"r²SCAN": 0.1, "HSE06": -2.2, "DD-PBE0": -2.3, "HISS": -5.1}, "range_in_decades": 5.1}, "400 °C": {"prefactor_THz": 1500.0, "log10_of_the_rate_per_second": {"r²SCAN": 3.4, "HSE06": 1.6, "DD-PBE0": 1.5, "HISS": -0.6}, "range_in_decades": 4.0}}, "notes": ["Its prefactor is unusually large, as the modes are much softer at the saddle. The harmonic rate may be too high, or another of its saddles may limit it."]}], "notes": ["At the start, relaxing in HSE06 led to another structure, with a move of 0.7 Å, so that has no value."]}, {"charge": "0", "start": {"vacant_O_site_in_the_perfect_film": {"its_metals_(and_how_many_O_each_has)": "Mg at 1.96 Å (5 O), In at 2.10 Å (6 O), In at 2.13 Å (6 O)", "Bader_charge_e": -1.39, "electron's_potential_energy_over_the_mean_at_O_eV": 0.85}, "trapped_electrons": {"of_the_highest_filled_level": "In with 3 O has 27% (and gains 0.94 e), Mg with 4 O has 5% (and gains 0.03 e)", "closest_of_those_metals": "In–Mg at 3.00 Å, against 3.75 in the perfect film"}}, "search": "13 relaxations at neighbouring places, 17 NEBs and 25 saddles", "ionising": "It can give electrons to the conduction band. In r²SCAN the lowest such way found has its top 0.14 eV over the start. That is only an upper bound, and has no rate, since the band lies well over its true edge at this k-point.", "hops": "None with a converged saddle and its electrons trapped all the way was found within about 3.5 eV, which doesn't show that there is none.", "notes": ["The search went on past any minimum in which its electrons stayed on the same two metals, or in the same lone pair of a Sn, Sb or Ge, and counted that as its own site."]}], "note_on_the_runs": "A run of rough relaxations has up to four, with the time of all and the steps of the longest.", "run_times": ["rough r²SCAN relaxations of a search, in our DFT code, 7 runs (144 atoms): 52 to 568 s each on 4 vCPUs (AMD EPYC, Intel Xeon).", "rough r²SCAN bands, with their saddles and descents, in our DFT code, 32 runs (144 atoms): 124 to 1,996 s each on 4 vCPUs (AMD EPYC, Intel Xeon).", "r²SCAN saddle search and single point, in our DFT code, 4 runs (144 atoms): 238 to 364 s each on 8 vCPUs (AMD EPYC, Intel Xeon).", "single points in HSE06, DD-PBE0, HISS, with the search for lower states, in our DFT code, 6 runs (144 atoms): 37 to 58 s each on one H100.", "HSE06 saddle search and single point, in our DFT code, 3 runs (144 atoms): 26 to 39 s each on one H100.", "r²SCAN relaxation and single point, in our DFT code, 3 runs (144 atoms): 244 to 255 s each on 8 vCPUs (AMD EPYC, Intel Xeon).", "HSE06 relaxation and single point, in our DFT code, 3 runs (144 atoms): 20 to 28 s each on one H100.", "the whole cell's rough r²SCAN force constants, by finite differences, in our DFT code, 4 runs (144 atoms): 128 to 139 s each on one H100."]}